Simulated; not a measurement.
{"material": "P6₃/mmc Mg(0001) on C2/c CaAl₄O₇(11-1)", "family": "metals on semiconductors and insulators", "design": {"substrate": "CaAl4O7", "film": "Mg", "fit": 1}, "method": "One abrupt interface between two stoichiometric slabs in vacuum, at 0 K, with the film strained to the substrate. Indices are on the axes of each space group's standard setting. Each crystal was relaxed beforehand in r²SCAN+rVV10 in VASP. The learned potential PET-MAD ranked its faces and endings, and with D3 chose the arrangement, and but for magnetic metals and some other magnets set the film's thinning and inner displacements and each slab's far face, which DFT holds as they are. r²SCAN+rVV10 in our DFT code (PAW, 480 eV, dipole correction) relaxed up to 6 Å on each side of the interface, and the same atoms of each slab alone, for up to three pairs of endings. The values are those of the pair with the highest work of separation less the cost of its two cuts, which is the potential's less what the bare slabs gain in DFT. That pair's bare substrate is then looked up in a table, made once beforehand, of the slabs that this library's calculations relaxed for the same cut of that face. The lowest in the same cell and on the same k-mesh is taken, unless one on another mesh, or in a smaller cell that tiles this one, is clearly lower. Any with more paired anions is passed over. The table's slab is run as it stands, in this cell and on this k-mesh, and here it's 0.27 J/m² lower than the search's own. So the work of separation, the substrate's bare levels and the dipole are that slab's. The bare film is the search's own, and may not be its lowest. The field that carries the joined cell's band edges to the interface is still fitted with the search's own slab. Band edges are those of the unstrained bulk crystals in HSE06, plus any spin–orbit shift, lined up by the atoms' potentials in each slab's middle, and followed to the interface along any field there.", "check_against_measurements": {"summary": "The barriers were compared with published measurements on 249 pairs, whatever face was measured and with a pair's two barriers related by its measured gap, and were 0.45 eV off for electrons and 0.53 for holes (root mean square), with the largest misses on wide gaps. Their differences between two substrates under one metal beat predicting none, though for electrons only narrowly without the gaps of over 5 eV, but those between two metals on one substrate didn't: they were 0.44 eV off against 0.38, though 70% of those measured at 0.2 eV or more had the right sign. The works were compared with those of 62 pairs, mostly from liquid drops on ceramics or glass and then raised by 28% (the median by which the solid metals' calculated surface energies exceed their liquids' measured surface tensions), and were 0.76 J/m² too high on average, most of all on nitrides, SiC and diamond, and their differences were worse than predicting none (1.04 against 0.54 J/m²). The dipole is unchecked. Where two metals' barriers were calculated to differ by 0.65 eV or more, the measured difference was typically a third of that, so a ranking of metals is the calculation's, and may not hold in real contacts. The 25 electron barriers that were calculated at 0.6 eV or less, with 1.5 eV or more for holes, were 0.5 eV too low on average. About a fifth of the library was added after this comparison: most of its magnets, ordered alloys and semimetals, every crystal of over 24 atoms, and those with Pr, Nd or a noble gas. Eleven electron barriers with those metals, seven of them Cr's, were then 0.77 eV off, or 0.43 without Cr on BN, which was 2.2 eV too low. Three more were stopped unfinished.", "properties": {"electron barrier": {"bar": "missed, with an error in a change of substrate of 0.63 eV, against a bar of 0.40 and 1.31 for predicting no change", "least_change_taken_as_resolved": "0.65 eV"}, "hole barrier": {"bar": "missed, with an error in a change of substrate of 0.80 eV, against a bar of 0.40 and 1.71 for predicting no change", "least_change_taken_as_resolved": "0.8 eV"}}, "failed": {"a barrier's change between two metals on one substrate": "an error of 0.44 eV, against a bar of 0.40 and 0.38 for predicting no change", "work of separation": "an error in a change of 1.04 J/m², against a bar of 0.45 and 0.54 for predicting no change"}}, "known_limit": "Against measurements of liquid metals on crystals with a gap, this method's works of separation did worse than predicting no change. They are those of ideal, clean faces, and can be many times the measured ones, above all on diamond, SiC and nitrides.", "warnings": ["Nothing tests how far the two crystals would react in time, or whether this interface could be grown. Other faces, endings or oxygen contents can give very different values."], "caution": "Some of these results are doubtful; see the notes after them.", "substrate": {"formula": "CaAl4O7", "space_group": "C2/c", "lattice_lengths_A": [12.825, 8.862, 5.441], "face": "(11-1)", "cells_in_the_ending": 1, "outer_planes_before_relaxing": "Al₂O₂, O₂ at 0.5 Å, Al₂O₂ at 1.3 Å, Al₂O₂ at 1.7 Å", "on_the_relaxed_bare_face": "each element's outermost atom lies at a depth of 0.0 Å for O, 0.7 Å for Al and 3.5 Å for Ca", "hse06_gap_eV": 5.88, "r2scan_rvv10_gap_without_spin_orbit_coupling_eV": 4.73, "spin_orbit_coupling_included": false, "bare_ionisation_energy_eV": 8.51, "bare_electron_affinity_eV": 2.64}, "film": {"formula": "Mg", "space_group": "P6_3/mmc", "lattice_lengths_A": [3.142, 3.142, 5.236], "face": "(0001)", "cells_in_the_ending": 1, "outer_planes_before_relaxing": "Mg, Mg at 2.6 Å", "note": "The lattice lengths are the unstrained crystal's, and the bare levels the strained film's.", "bare_work_function_eV": 3.82}, "fit": "15 cells of Mg(0001) on 2 of CaAl₄O₇(11-1), with [4-510] along [112], in 128.7 Å² and 267 atoms; the film is strained by +1.3% and −0.9% in the plane and +0.1% along its normal", "values": {"electron_barrier_eV": 1.26, "hole_barrier_eV": 4.62, "work_of_separation_J_per_m2": 1.06, "shortest_distance_across_A": 1.97, "interface_dipole_eV": -0.07}, "standard_errors": {}, "definitions": {"electron_barrier_eV": "The substrate's conduction edge less the Fermi level.", "hole_barrier_eV": "The Fermi level less the substrate's valence edge.", "work_of_separation_J_per_m2": "The energy to part the interface into two relaxed slabs, with the film still strained.", "shortest_distance_across_A": "The shortest distance between an atom of the substrate and one of the film.", "interface_dipole_eV": "How far joining raises the film's levels against the substrate's, from where a common vacuum level puts them."}, "search": ["the learned potential PET-MAD, with D3's dispersion, relaxed 48 placings of 3 pairs of endings, and has a work of separation of 1.48 J/m² for this one, against its own bare slabs", "CaAl₄O₇ ends, before relaxing and in one cell of its face, in Al₂O₂, O₂ at 0.5 Å, Al₂O₂ at 1.3 Å, Al₂O₂ at 1.7 Å", "Mg ends, before relaxing and in one cell of its face, in Mg, Mg at 2.6 Å"], "other_endings": ["with CaAl₄O₇ ending in Ca, O at 0.7 Å, Al₂O₂ at 1.2 Å, O₂ at 1.5 Å, the search's own cells rank 0.48 J/m² behind in the same DFT, and that pair was taken no further", "with CaAl₄O₇ ending in CaO, CaO at 0.8 Å, Al₂O₂ at 1.4 Å, O₂ at 1.7 Å, the search's own cells rank 0.52 J/m² behind in the same DFT, and that pair was taken no further"], "bonding": "shortest distance across 1.97 Å (Mg–O, the film's atom first); contacts within 1.17 times their covalent radii and 0.7 Å of both atoms' shortest: Mg–O 9.3 per nm² at 1.97–2.25 Å, Mg–Al 7.0 per nm² at 2.69–3.02 Å", "structure": {"cell_A": [[-1.473, 8.257, 0.0], [-15.589, 0.0, 0.0], [0.0, 0.0, 43.2]], "symbols": "O Ca Ca O O Al O Al O O Al O Al O O Al O Al O O Al O Al O O Ca Ca O O Al O Al O O Al O Al O O Al O Al O O Al O Al O O Ca Ca O O Al O Al O O Al O Al O O Al O Al O O Al O Al O O Ca Ca O O Al O Al O O Al O Al O O Al O Al O O Al O Al O O Ca Ca O O Al O Al O O Al O Al O O Al O Al O O Al O Al O O Ca Ca O O Al O Al O O Al O Al O O Al O Al O O Al O Al O O Ca Ca O O Al O Al O O Al O Al O O Al O Al O O Al O Al O O Ca Ca O O Al O Al O O Al O Al O O Al O Al O O Al O Al O Mg Mg Mg Mg Mg Mg Mg Mg Mg Mg Mg Mg Mg Mg Mg Mg Mg Mg Mg Mg Mg Mg Mg Mg Mg Mg Mg Mg Mg Mg Mg Mg Mg Mg Mg Mg Mg Mg Mg Mg Mg Mg Mg Mg Mg Mg Mg Mg Mg Mg Mg Mg Mg Mg Mg Mg Mg Mg Mg Mg Mg Mg Mg Mg Mg Mg Mg Mg Mg Mg Mg Mg Mg Mg Mg", "substrate_atoms": 192, "positions_from_the_learned_potential_A": [[-8.58, 6.58, 6.66], [-1.0, 4.4, 7.17], [-6.85, 7.73, 7.27], [-6.37, 4.25, 7.31], [-1.84, 0.11, 7.42], [-5.04, 3.06, 7.79], [-3.31, 2.69, 7.55], [-2.09, 7.16, 7.72], [-5.91, 1.56, 7.9], [-2.74, 5.54, 8.08], [-2.34, 1.45, 8.4], [-4.98, 4.0, 9.36], [-6.37, 5.0, 8.92], [-6.02, 6.69, 9.07], [-8.89, 7.83, 9.07], [-7.06, 1.27, 9.2], [-0.79, 2.26, 9.06], [-3.46, 4.88, 9.47], [-3.15, 0.85, 9.84], [-7.85, 4.8, 9.79], [-5.02, 7.49, 10.28], [-2.64, 3.73, 10.46], [-0.95, 3.45, 10.43], [-3.75, 6.27, 10.56], [-6.34, 1.61, 10.76], [-8.13, 6.91, 11.03], [-4.12, 2.21, 11.48], [-5.96, 7.6, 11.76], [-8.31, 2.96, 12.09], [-3.42, 5.56, 12.14], [-1.68, 5.41, 12.31], [-7.09, 1.67, 12.35], [-4.46, 4.25, 12.57], [-7.68, 0.06, 12.62], [-0.86, 4.23, 13.32], [-3.74, 6.86, 13.35], [-5.26, 7.81, 13.36], [-3.29, 1.22, 13.59], [-6.07, 2.28, 13.63], [-5.58, 3.95, 13.85], [-7.1, 4.9, 13.87], [-2.18, 7.52, 13.9], [-1.69, 3.44, 14.6], [-6.38, 7.51, 14.65], [-2.27, 1.83, 14.87], [-1.37, 6.34, 14.91], [-7.42, 6.2, 15.08], [-1.05, 0.54, 15.13], [-4.9, 4.17, 15.45], [-5.33, 1.31, 15.65], [-2.75, 4.79, 16.18], [-3.18, 1.93, 16.37], [-7.03, 5.56, 16.69], [-2.13, 8.16, 16.75], [-8.19, 8.02, 16.91], [-5.81, 4.27, 16.95], [-3.18, 6.85, 17.17], [-6.39, 2.66, 17.22], [-7.37, 6.84, 17.92], [-0.98, 1.2, 17.96], [-2.5, 2.15, 17.97], [-2.01, 3.83, 18.19], [-4.79, 4.88, 18.23], [-4.3, 6.55, 18.46], [-5.81, 7.5, 18.47], [-7.22, 1.87, 18.5], [-8.17, 6.03, 19.21], [-3.6, 1.86, 19.3], [-0.99, 4.44, 19.46], [-6.38, 0.7, 19.52], [-4.64, 0.54, 19.66], [-7.57, 3.1, 19.8], [-3.65, 6.75, 20.08], [-4.11, 3.93, 20.29], [-1.49, 7.37, 20.79], [-1.88, 4.59, 20.98], [-5.77, 8.15, 21.31], [-7.22, 2.53, 21.48], [-5.48, 2.4, 21.64], [-4.56, 6.88, 21.57], [-0.41, 1.14, 21.85], [-5.17, 5.32, 21.95], [-4.68, 1.14, 22.53], [-7.56, 3.86, 22.66], [-1.07, 4.74, 22.5], [-8.51, 6.49, 22.57], [-3.46, 7.44, 22.84], [-1.54, 0.88, 23.17], [-3.08, 1.83, 22.97], [-6.03, 4.62, 23.28], [-5.51, 0.41, 23.88], [-2.2, 4.51, 23.85], [-7.83, 7.11, 24.04], [-4.96, 3.63, 24.3], [-3.27, 3.15, 24.15], [-6.66, 5.79, 24.54], [-16.37, 6.58, 6.66], [-8.8, 4.4, 7.17], [-14.64, 7.73, 7.27], [-14.17, 4.25, 7.31], [-9.63, 0.11, 7.42], [-12.83, 3.06, 7.79], [-11.11, 2.69, 7.55], [-9.88, 7.16, 7.72], [-13.71, 1.56, 7.9], [-10.53, 5.54, 8.08], [-10.14, 1.45, 8.4], [-12.78, 4.0, 9.36], [-14.16, 5.0, 8.92], [-13.82, 6.69, 9.07], [-16.68, 7.83, 9.07], [-14.86, 1.27, 9.2], [-8.58, 2.26, 9.06], [-11.25, 4.88, 9.47], [-10.95, 0.85, 9.84], [-15.65, 4.8, 9.79], [-12.82, 7.49, 10.28], [-10.44, 3.73, 10.46], [-8.74, 3.45, 10.43], [-11.55, 6.27, 10.56], [-14.13, 1.61, 10.76], [-15.92, 6.91, 11.03], [-11.92, 2.21, 11.48], [-13.75, 7.6, 11.76], [-16.11, 2.96, 12.09], [-11.21, 5.56, 12.14], [-9.47, 5.41, 12.31], [-14.89, 1.67, 12.35], [-12.25, 4.25, 12.57], [-15.47, 0.06, 12.62], [-8.66, 4.23, 13.32], [-11.53, 6.86, 13.35], [-13.05, 7.81, 13.36], [-11.09, 1.22, 13.59], [-13.87, 2.28, 13.63], [-13.37, 3.95, 13.85], [-14.89, 4.9, 13.87], [-9.98, 7.52, 13.9], [-9.48, 3.44, 14.6], [-14.17, 7.51, 14.65], [-10.07, 1.83, 14.87], [-9.16, 6.34, 14.91], [-15.21, 6.2, 15.08], [-8.85, 0.54, 15.13], [-12.7, 4.17, 15.45], [-13.13, 1.31, 15.65], [-10.54, 4.79, 16.18], [-10.97, 1.93, 16.37], [-14.82, 5.56, 16.69], [-9.93, 8.16, 16.75], [-15.98, 8.02, 16.91], [-13.6, 4.27, 16.95], [-10.97, 6.85, 17.17], [-14.19, 2.66, 17.22], [-15.17, 6.84, 17.92], [-8.78, 1.2, 17.96], [-10.3, 2.15, 17.97], [-9.8, 3.83, 18.19], [-12.58, 4.88, 18.23], [-12.09, 6.55, 18.46], [-13.61, 7.5, 18.47], [-15.01, 1.87, 18.5], [-15.98, 6.06, 19.23], [-11.4, 1.83, 19.28], [-8.74, 4.42, 19.45], [-14.19, 0.8, 19.65], [-12.45, 0.53, 19.66], [-15.37, 3.14, 19.75], [-11.41, 6.86, 20.03], [-11.76, 3.9, 20.16], [-9.27, 7.46, 20.66], [-9.7, 4.51, 20.9], [-13.62, 8.15, 21.29], [-14.95, 2.4, 21.32], [-13.22, 2.44, 21.75], [-12.38, 6.85, 21.47], [-8.15, 1.14, 21.97], [-12.86, 5.2, 21.69], [-12.33, 1.13, 22.58], [-15.23, 3.74, 22.51], [-9.07, 4.83, 22.48], [-16.21, 6.42, 22.86], [-11.42, 7.42, 22.83], [-9.3, 0.76, 23.22], [-10.74, 1.83, 22.96], [-13.53, 4.15, 22.92], [-12.84, 0.18, 23.96], [-10.4, 4.6, 23.61], [-14.99, 6.81, 24.1], [-12.75, 3.2, 24.25], [-10.96, 3.07, 24.26], [-13.69, 5.57, 24.17], [-9.22, 1.41, 36.54], [-10.77, 0.47, 33.92], [-9.22, 1.41, 31.33], [-10.72, 0.49, 28.59], [-9.23, 1.8, 26.15], [-6.1, 1.41, 36.54], [-7.65, 0.47, 33.92], [-6.1, 1.41, 31.33], [-7.65, 0.58, 28.76], [-6.11, 1.32, 25.62], [-9.16, 6.91, 36.54], [-10.71, 5.97, 33.92], [-9.16, 6.91, 31.33], [-10.72, 6.09, 28.96], [-9.61, 7.26, 26.32], [-2.98, 1.41, 36.54], [-4.54, 0.47, 33.92], [-2.98, 1.41, 31.33], [-4.54, 0.48, 28.59], [-2.8, 1.32, 26.26], [-6.04, 6.91, 36.54], [-7.6, 5.97, 33.92], [-6.04, 6.91, 31.33], [-7.62, 6.06, 28.7], [-5.64, 6.87, 26.05], [-7.63, 4.16, 36.54], [-9.18, 3.22, 33.92], [-7.63, 4.16, 31.33], [-9.17, 3.28, 28.87], [-7.67, 4.56, 26.06], [-15.45, 1.41, 36.54], [-1.42, 0.47, 33.92], [-15.45, 1.41, 31.33], [-1.3, 0.33, 28.65], [-15.53, 1.4, 25.76], [-2.93, 6.91, 36.54], [-4.48, 5.97, 33.92], [-2.92, 6.91, 31.33], [-4.48, 5.92, 28.7], [-2.43, 6.51, 24.26], [-4.51, 4.16, 36.54], [-6.07, 3.22, 33.92], [-4.51, 4.16, 31.33], [-6.12, 3.22, 28.69], [-4.58, 3.96, 26.35], [-12.34, 1.41, 36.54], [-13.89, 0.47, 33.92], [-12.34, 1.41, 31.33], [-13.82, 0.52, 28.71], [-12.36, 0.79, 25.86], [-15.4, 6.91, 36.54], [-1.36, 5.97, 33.92], [-15.4, 6.91, 31.33], [-1.41, 5.79, 28.97], [-16.11, 6.95, 26.63], [-1.39, 4.16, 36.54], [-2.95, 3.22, 33.92], [-1.39, 4.16, 31.33], [-2.91, 3.12, 28.81], [-1.4, 4.15, 26.06], [-12.28, 6.91, 36.54], [-13.83, 5.97, 33.92], [-12.28, 6.91, 31.33], [-13.82, 5.99, 28.6], [-11.61, 6.08, 24.23], [-13.87, 4.16, 36.54], [-15.42, 3.22, 33.92], [-13.87, 4.16, 31.33], [-15.37, 3.19, 28.49], [-13.66, 4.25, 25.8], [-10.75, 4.16, 36.54], [-12.3, 3.22, 33.92], [-10.75, 4.16, 31.33], [-12.31, 3.22, 28.72], [-10.63, 4.47, 26.66]], "relaxed_positions_A": [[-8.58, 6.58, 6.66], [-1.0, 4.4, 7.17], [-6.85, 7.73, 7.27], [-6.37, 4.25, 7.31], [-1.84, 0.11, 7.42], [-5.04, 3.06, 7.79], [-3.31, 2.69, 7.55], [-2.09, 7.16, 7.72], [-5.91, 1.56, 7.9], [-2.74, 5.54, 8.08], [-2.34, 1.45, 8.4], [-4.98, 4.0, 9.36], [-6.37, 5.0, 8.92], [-6.02, 6.69, 9.07], [-8.89, 7.83, 9.07], [-7.06, 1.27, 9.2], [-0.79, 2.26, 9.06], [-3.46, 4.88, 9.47], [-3.15, 0.85, 9.84], [-7.85, 4.8, 9.79], [-5.02, 7.49, 10.28], [-2.64, 3.73, 10.46], [-0.95, 3.45, 10.43], [-3.75, 6.27, 10.56], [-6.34, 1.61, 10.76], [-8.13, 6.91, 11.03], [-4.12, 2.21, 11.48], [-5.96, 7.6, 11.76], [-8.31, 2.96, 12.09], [-3.42, 5.56, 12.14], [-1.68, 5.41, 12.31], [-7.09, 1.67, 12.35], [-4.46, 4.25, 12.57], [-7.68, 0.06, 12.62], [-0.86, 4.23, 13.32], [-3.74, 6.86, 13.35], [-5.26, 7.81, 13.36], [-3.29, 1.22, 13.59], [-6.07, 2.28, 13.63], [-5.58, 3.95, 13.85], [-7.1, 4.9, 13.87], [-2.18, 7.52, 13.9], [-1.69, 3.44, 14.6], [-6.38, 7.51, 14.65], [-2.27, 1.83, 14.87], [-1.37, 6.34, 14.91], [-7.42, 6.2, 15.08], [-1.05, 0.54, 15.13], [-4.9, 4.17, 15.45], [-5.33, 1.31, 15.65], [-2.75, 4.79, 16.18], [-3.18, 1.93, 16.37], [-7.03, 5.56, 16.69], [-2.13, 8.16, 16.75], [-8.19, 8.02, 16.91], [-5.81, 4.27, 16.95], [-3.18, 6.85, 17.17], [-6.39, 2.66, 17.22], [-7.37, 6.84, 17.92], [-0.98, 1.2, 17.96], [-2.5, 2.15, 17.97], [-2.01, 3.83, 18.19], [-4.79, 4.88, 18.23], [-4.3, 6.55, 18.46], [-5.81, 7.5, 18.47], [-7.22, 1.87, 18.5], [-8.19, 6.03, 19.19], [-3.62, 1.87, 19.27], [-0.99, 4.44, 19.47], [-6.39, 0.68, 19.49], [-4.66, 0.55, 19.67], [-7.57, 3.11, 19.78], [-3.64, 6.74, 20.07], [-4.09, 3.93, 20.33], [-1.48, 7.38, 20.82], [-1.88, 4.58, 20.98], [-5.75, 8.15, 21.3], [-7.21, 2.53, 21.47], [-5.47, 2.37, 21.58], [-4.54, 6.87, 21.58], [-0.42, 1.16, 21.83], [-5.15, 5.3, 21.96], [-4.66, 1.15, 22.52], [-7.54, 3.87, 22.63], [-1.09, 4.77, 22.53], [-8.5, 6.5, 22.59], [-3.43, 7.44, 22.83], [-1.51, 0.89, 23.2], [-3.06, 1.85, 22.97], [-6.02, 4.62, 23.3], [-5.52, 0.42, 23.84], [-2.26, 4.54, 23.81], [-7.84, 7.12, 24.07], [-4.98, 3.55, 24.28], [-3.25, 3.13, 24.21], [-6.64, 5.79, 24.53], [-16.37, 6.58, 6.66], [-8.8, 4.4, 7.17], [-14.64, 7.73, 7.27], [-14.17, 4.25, 7.31], [-9.63, 0.11, 7.42], [-12.83, 3.06, 7.79], [-11.11, 2.69, 7.55], [-9.88, 7.16, 7.72], [-13.71, 1.56, 7.9], [-10.53, 5.54, 8.08], [-10.14, 1.45, 8.4], [-12.78, 4.0, 9.36], [-14.16, 5.0, 8.92], [-13.82, 6.69, 9.07], [-16.68, 7.83, 9.07], [-14.86, 1.27, 9.2], [-8.58, 2.26, 9.06], [-11.25, 4.88, 9.47], [-10.95, 0.85, 9.84], [-15.65, 4.8, 9.79], [-12.82, 7.49, 10.28], [-10.44, 3.73, 10.46], [-8.74, 3.45, 10.43], [-11.55, 6.27, 10.56], [-14.13, 1.61, 10.76], [-15.92, 6.91, 11.03], [-11.92, 2.21, 11.48], [-13.75, 7.6, 11.76], [-16.11, 2.96, 12.09], [-11.21, 5.56, 12.14], [-9.47, 5.41, 12.31], [-14.89, 1.67, 12.35], [-12.25, 4.25, 12.57], [-15.47, 0.06, 12.62], [-8.66, 4.23, 13.32], [-11.53, 6.86, 13.35], [-13.05, 7.81, 13.36], [-11.09, 1.22, 13.59], [-13.87, 2.28, 13.63], [-13.37, 3.95, 13.85], [-14.89, 4.9, 13.87], [-9.98, 7.52, 13.9], [-9.48, 3.44, 14.6], [-14.17, 7.51, 14.65], [-10.07, 1.83, 14.87], [-9.16, 6.34, 14.91], [-15.21, 6.2, 15.08], [-8.85, 0.54, 15.13], [-12.7, 4.17, 15.45], [-13.13, 1.31, 15.65], [-10.54, 4.79, 16.18], [-10.97, 1.93, 16.37], [-14.82, 5.56, 16.69], [-9.93, 8.16, 16.75], [-15.98, 8.02, 16.91], [-13.6, 4.27, 16.95], [-10.97, 6.85, 17.17], [-14.19, 2.66, 17.22], [-15.17, 6.84, 17.92], [-8.78, 1.2, 17.96], [-10.3, 2.15, 17.97], [-9.8, 3.83, 18.19], [-12.58, 4.88, 18.23], [-12.09, 6.55, 18.46], [-13.61, 7.5, 18.47], [-15.01, 1.87, 18.5], [-16.0, 6.06, 19.21], [-11.43, 1.84, 19.25], [-8.75, 4.42, 19.45], [-14.2, 0.75, 19.58], [-12.46, 0.54, 19.66], [-15.37, 3.14, 19.74], [-11.41, 6.86, 20.02], [-11.77, 3.89, 20.21], [-9.27, 7.47, 20.7], [-9.7, 4.52, 20.91], [-13.61, 8.15, 21.28], [-14.98, 2.44, 21.35], [-13.23, 2.42, 21.69], [-12.38, 6.87, 21.48], [-8.16, 1.16, 21.94], [-12.87, 5.22, 21.68], [-12.34, 1.16, 22.56], [-15.24, 3.78, 22.53], [-9.06, 4.85, 22.49], [-16.18, 6.44, 22.84], [-11.42, 7.45, 22.83], [-9.31, 0.82, 23.23], [-10.75, 1.88, 22.89], [-13.56, 4.23, 22.96], [-12.84, 0.23, 23.96], [-10.42, 4.63, 23.57], [-15.01, 6.86, 24.13], [-12.76, 3.21, 24.21], [-10.96, 3.09, 24.23], [-13.68, 5.62, 24.19], [-9.27, 1.45, 36.61], [-10.82, 0.51, 34.0], [-9.27, 1.45, 31.41], [-10.79, 0.53, 28.65], [-9.2, 1.76, 26.1], [-6.15, 1.45, 36.61], [-7.7, 0.51, 34.0], [-6.15, 1.45, 31.41], [-7.69, 0.58, 28.86], [-6.05, 1.41, 25.55], [-9.21, 6.96, 36.61], [-10.76, 6.01, 34.0], [-9.21, 6.96, 31.41], [-10.77, 6.09, 29.0], [-9.47, 7.22, 26.39], [-3.03, 1.45, 36.61], [-4.58, 0.51, 34.0], [-3.03, 1.45, 31.41], [-4.6, 0.48, 28.73], [-2.91, 1.37, 26.41], [-6.09, 6.96, 36.61], [-7.64, 6.01, 34.0], [-6.09, 6.96, 31.41], [-7.65, 6.05, 28.8], [-5.7, 6.88, 26.09], [-7.68, 4.21, 36.61], [-9.23, 3.26, 34.0], [-7.68, 4.21, 31.41], [-9.19, 3.29, 28.94], [-7.65, 4.52, 26.1], [-15.5, 1.45, 36.61], [-1.47, 0.51, 34.0], [-15.5, 1.45, 31.41], [-1.35, 0.4, 28.78], [-15.64, 1.46, 25.77], [-2.97, 6.96, 36.61], [-4.53, 6.01, 34.0], [-2.97, 6.96, 31.41], [-4.51, 5.96, 28.79], [-2.53, 6.51, 24.35], [-4.56, 4.21, 36.61], [-6.11, 3.26, 34.0], [-4.56, 4.21, 31.41], [-6.11, 3.24, 28.75], [-4.6, 4.05, 26.35], [-12.38, 1.45, 36.61], [-13.94, 0.51, 34.0], [-12.38, 1.45, 31.41], [-13.86, 0.54, 28.82], [-12.54, 1.02, 25.83], [-15.44, 6.96, 36.61], [-1.41, 6.01, 34.0], [-15.44, 6.96, 31.41], [-1.44, 5.86, 29.04], [-16.11, 7.01, 26.66], [-1.44, 4.21, 36.61], [-3.0, 3.26, 34.0], [-1.44, 4.21, 31.41], [-2.96, 3.19, 28.92], [-1.46, 4.2, 26.21], [-12.33, 6.96, 36.61], [-13.88, 6.01, 34.0], [-12.33, 6.96, 31.41], [-13.87, 6.01, 28.68], [-11.55, 6.15, 24.3], [-13.91, 4.21, 36.61], [-15.47, 3.26, 34.0], [-13.91, 4.21, 31.41], [-15.43, 3.23, 28.62], [-13.7, 4.25, 25.82], [-10.8, 4.21, 36.61], [-12.35, 3.26, 34.0], [-10.8, 4.21, 31.41], [-12.36, 3.27, 28.78], [-10.63, 4.41, 26.68]], "largest_force_eV_per_A": 0.042}, "notes_on_the_results": {"warnings": ["The joined cell has rearranged, moving an atom of Mg in Mg by 2.2 Å, and another search could end elsewhere.", "The crystals have begun to react or mix, and the values include that. These atoms have lost at least half of their shortest bonds to their own crystal, and are bonded to the other: 1 Mg of Mg (from Mg to O).", "Alone, the slab of CaAl₄O₇ has rearranged, moving an atom of Al by 1.5 Å. Its bare levels are that slab's, and the work is measured against it.", "The method joins the film to the table's slab again only where under 0.5 J/m² of work is left, so this joined cell is the search's own, and may not be the lowest. A lower one would have a higher work, and could have another line-up and dipole.", "The comparison with measurements had each search's own bare slabs and joined cell, so it doesn't test a work that is found this way."]}, "run_times": ["structure search with the learned potential PET-MAD and D3 (267 atoms): 1,171 s on 16 vCPUs (AMD EPYC).", "r²SCAN+rVV10 potentials and edges of a bulk crystal in our DFT code (24 atoms): 5 s on 16 vCPUs (AMD EPYC).", "HSE06 band edges of a bulk crystal in our DFT code (24 atoms): 12 s on 16 vCPUs (AMD EPYC).", "r²SCAN+rVV10 relaxation of a slab in our DFT code, 7 runs (75 to 267 atoms): 64 to 1,283 s each on 16 vCPUs (AMD EPYC).", "r²SCAN+rVV10 single point of a slab in our DFT code, 7 runs (75 to 267 atoms): 51 to 451 s each on 16 vCPUs (AMD EPYC, Intel Xeon).", "r²SCAN+rVV10 single point of the table's slab in our DFT code (192 atoms): 243 s on 16 vCPUs (Intel Xeon).", "HSE06 band edges of CaAl₄O₇, at listed points and over the zone, in our DFT code (24 atoms): 15 s on 16 vCPUs (AMD EPYC)."]}